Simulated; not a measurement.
{"series": "Adsorption of aniline on H-ended (100) faces, beyond DFT", "what_changes": "the semiconductor", "about": "These values are gathered from the members' own records, and the series may have further members that aren't given here. A pair of members is compared in the methods that have both. The methods disagree on it if two put it in opposite orders, each by more than any stated margin, and it's otherwise too close to tell if one is within that margin. Signs are counted likewise. A percentage is null where the mean size is within the margin. Agreement between methods doesn't show that they're right.", "quantities": [{"quantity": "adsorption energy, in eV", "methods_and_checks": ["Plane-wave PAW DFT, with one adsorbate in a periodic slab's cell. A learned potential proposed the poses, r²SCAN+rVV10 relaxed the best, and the other functionals took its lowest structure, which they relaxed again on metals and left as it was elsewhere, so another form may be lower in them. Each value is for the lowest structure found in which the adsorbate stays whole, counted from the clean slab and the free adsorbate, and is negative for binding. A member that reacted in every start, or in effect in its lowest structure, is missing. Reactions weren't searched for and no barrier was calculated, so a member with no remark on a lower product may be only metastable too. Members can also differ in their cell, as each one's coverage shows, and unlike surfaces in their slab's thickness and in how fully they're ended. The methods beyond DFT are single points on r²SCAN+rVV10's structures. The RPA takes the whole slab and PBEsol's orbitals, and rSE adds renormalised single excitations. A CCSD(T)-corrected value is RPA+rSE's on the slab, or failing that r²SCAN+rVV10's, plus CCSD(T)'s difference from it on a capped cluster."], "members": [{"member": "Si(100)-(2×1), with one H on each dimer atom", "note": "0.8 per nm²; no bond to the surface; in r²SCAN+rVV10 its class is unchecked against measurements; in CCSD(T) its class is unchecked against measurements; a value beyond DFT has a doubt", "CCSD(T)-corrected": -0.37, "RPA+rSE": -0.36, "RPA": -0.3, "r²SCAN+rVV10": -0.38, "rev-vdW-DF2": -0.37, "RPBE-D3": -0.37, "HSE06-D3": -0.45, "ωB97M-V": -0.46}, {"member": "Si₀.₅Ge₀.₅(100)-(2×1), with one H on each dimer atom", "note": "0.8 per nm²; no bond to the surface; in r²SCAN+rVV10 its class is unchecked against measurements; in RPA+rSE its class is unchecked against measurements", "RPA+rSE": -0.41, "RPA": -0.35, "r²SCAN+rVV10": -0.4, "rev-vdW-DF2": -0.39, "RPBE-D3": -0.41, "HSE06-D3": -0.51, "ωB97M-V": -0.49}], "agreement": {"margin": 0.05, "all methods": {"on_each_member's_sign": {"agree": 2, "disagree": 0}, "on_each_pair's_order": {"agree": 0, "disagree": 0, "too_close_to_tell": 1}}, "RPA against RPA+rSE": {"on_each_member's_sign": {"agree": 2, "disagree": 0}, "on_each_pair's_order": {"agree": 0, "disagree": 0, "too_close_to_tell": 1}, "mean_difference": 0.06, "mean_absolute_difference_as_percent_of_the_mean_size": 15.6, "mean_absolute_difference_in_changes_between_members_as_percent_of_their_mean_size": null}, "r²SCAN+rVV10 against RPA+rSE": {"on_each_member's_sign": {"agree": 2, "disagree": 0}, "on_each_pair's_order": {"agree": 0, "disagree": 0, "too_close_to_tell": 1}, "mean_difference": -0.005, "mean_absolute_difference_as_percent_of_the_mean_size": 3.9, "mean_absolute_difference_in_changes_between_members_as_percent_of_their_mean_size": null}, "rev-vdW-DF2 against RPA+rSE": {"on_each_member's_sign": {"agree": 2, "disagree": 0}, "on_each_pair's_order": {"agree": 0, "disagree": 0, "too_close_to_tell": 1}, "mean_difference": 0.005, "mean_absolute_difference_as_percent_of_the_mean_size": 3.9, "mean_absolute_difference_in_changes_between_members_as_percent_of_their_mean_size": null}, "RPBE-D3 against RPA+rSE": {"on_each_member's_sign": {"agree": 2, "disagree": 0}, "on_each_pair's_order": {"agree": 0, "disagree": 0, "too_close_to_tell": 1}, "mean_difference": -0.005, "mean_absolute_difference_as_percent_of_the_mean_size": 1.3, "mean_absolute_difference_in_changes_between_members_as_percent_of_their_mean_size": null}, "HSE06-D3 against RPA+rSE": {"on_each_member's_sign": {"agree": 2, "disagree": 0}, "on_each_pair's_order": {"agree": 0, "disagree": 0, "too_close_to_tell": 1}, "mean_difference": -0.095, "mean_absolute_difference_as_percent_of_the_mean_size": 24.7, "mean_absolute_difference_in_changes_between_members_as_percent_of_their_mean_size": null}, "ωB97M-V against RPA+rSE": {"on_each_member's_sign": {"agree": 2, "disagree": 0}, "on_each_pair's_order": {"agree": 0, "disagree": 0, "too_close_to_tell": 1}, "mean_difference": -0.09, "mean_absolute_difference_as_percent_of_the_mean_size": 23.4, "mean_absolute_difference_in_changes_between_members_as_percent_of_their_mean_size": null}}}]}